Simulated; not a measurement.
{"series": "Adsorption of the hydrogen halides on bare α-quartz SiO₂(0001), closed by siloxane bridges, beyond DFT", "what_changes": "the halogen", "about": "These values are gathered from the members' own records, and the series may have further members that aren't given here. A pair of members is compared in the methods that have both. The methods disagree on it if two put it in opposite orders, each by more than any stated margin, and it's otherwise too close to tell if one is within that margin. Signs are counted likewise. A percentage is null where the mean size is within the margin. Agreement between methods doesn't show that they're right.", "quantities": [{"quantity": "adsorption energy, in eV", "methods_and_checks": ["Plane-wave PAW DFT, with one adsorbate in a periodic slab's cell. A learned potential proposed the poses, r²SCAN+rVV10 relaxed the best, and the other functionals took its lowest structure, which they relaxed again on metals and left as it was elsewhere, so another form may be lower in them. Each value is for the lowest structure found in which the adsorbate stays whole, counted from the clean slab and the free adsorbate, and is negative for binding. A member that reacted in every start, or in effect in its lowest structure, is missing. Reactions weren't searched for and no barrier was calculated, so a member with no remark on a lower product may be only metastable too. Members can also differ in their cell, as each one's coverage shows, and unlike surfaces in their slab's thickness and in how fully they're ended. The methods beyond DFT are single points on r²SCAN+rVV10's structures. The RPA takes the whole slab and PBEsol's orbitals, and rSE adds renormalised single excitations. A CCSD(T)-corrected value is RPA+rSE's on the slab, or failing that r²SCAN+rVV10's, plus CCSD(T)'s difference from it on a capped cluster."], "members": [{"member": "HF", "note": "0.7 per nm²; hydrogen-bonded; in r²SCAN+rVV10 its class is unchecked against measurements; in CCSD(T) its class is unchecked against measurements", "CCSD(T)-corrected": -0.2, "RPA+rSE": -0.22, "RPA": -0.16, "r²SCAN+rVV10": -0.26, "rev-vdW-DF2": -0.22, "RPBE-D3": -0.22, "HSE06-D3": -0.22, "ωB97M-V": -0.23}, {"member": "HCl", "note": "0.7 per nm²; hydrogen-bonded; in r²SCAN+rVV10 its class is unchecked against measurements; in CCSD(T) its class is unchecked against measurements", "CCSD(T)-corrected": -0.19, "RPA+rSE": -0.19, "RPA": -0.15, "r²SCAN+rVV10": -0.21, "rev-vdW-DF2": -0.19, "RPBE-D3": -0.24, "HSE06-D3": -0.24, "ωB97M-V": -0.21}], "agreement": {"margin": 0.05, "all methods": {"on_each_member's_sign": {"agree": 2, "disagree": 0}, "on_each_pair's_order": {"agree": 0, "disagree": 0, "too_close_to_tell": 1}}, "RPA+rSE against CCSD(T)-corrected": {"on_each_member's_sign": {"agree": 2, "disagree": 0}, "on_each_pair's_order": {"agree": 0, "disagree": 0, "too_close_to_tell": 1}, "mean_difference": -0.01, "mean_absolute_difference_as_percent_of_the_mean_size": 5.1, "mean_absolute_difference_in_changes_between_members_as_percent_of_their_mean_size": null}, "RPA against CCSD(T)-corrected": {"on_each_member's_sign": {"agree": 2, "disagree": 0}, "on_each_pair's_order": {"agree": 0, "disagree": 0, "too_close_to_tell": 1}, "mean_difference": 0.04, "mean_absolute_difference_as_percent_of_the_mean_size": 20.5, "mean_absolute_difference_in_changes_between_members_as_percent_of_their_mean_size": null}, "r²SCAN+rVV10 against CCSD(T)-corrected": {"on_each_member's_sign": {"agree": 2, "disagree": 0}, "on_each_pair's_order": {"agree": 0, "disagree": 0, "too_close_to_tell": 1}, "mean_difference": -0.04, "mean_absolute_difference_as_percent_of_the_mean_size": 20.5, "mean_absolute_difference_in_changes_between_members_as_percent_of_their_mean_size": null}, "rev-vdW-DF2 against CCSD(T)-corrected": {"on_each_member's_sign": {"agree": 2, "disagree": 0}, "on_each_pair's_order": {"agree": 0, "disagree": 0, "too_close_to_tell": 1}, "mean_difference": -0.01, "mean_absolute_difference_as_percent_of_the_mean_size": 5.1, "mean_absolute_difference_in_changes_between_members_as_percent_of_their_mean_size": null}, "RPBE-D3 against CCSD(T)-corrected": {"on_each_member's_sign": {"agree": 2, "disagree": 0}, "on_each_pair's_order": {"agree": 0, "disagree": 0, "too_close_to_tell": 1}, "mean_difference": -0.035, "mean_absolute_difference_as_percent_of_the_mean_size": 17.9, "mean_absolute_difference_in_changes_between_members_as_percent_of_their_mean_size": null}, "HSE06-D3 against CCSD(T)-corrected": {"on_each_member's_sign": {"agree": 2, "disagree": 0}, "on_each_pair's_order": {"agree": 0, "disagree": 0, "too_close_to_tell": 1}, "mean_difference": -0.035, "mean_absolute_difference_as_percent_of_the_mean_size": 17.9, "mean_absolute_difference_in_changes_between_members_as_percent_of_their_mean_size": null}, "ωB97M-V against CCSD(T)-corrected": {"on_each_member's_sign": {"agree": 2, "disagree": 0}, "on_each_pair's_order": {"agree": 0, "disagree": 0, "too_close_to_tell": 1}, "mean_difference": -0.025, "mean_absolute_difference_as_percent_of_the_mean_size": 12.8, "mean_absolute_difference_in_changes_between_members_as_percent_of_their_mean_size": null}}}]}